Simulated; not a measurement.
{"formula": "Ti6AgSb2", "space_group": "P-62m", "property": "magnetic ground state among collinear orders", "method": {"name": "r²SCAN", "program": "dft", "known_error": "On metals with no moment on V to Ni or in an f shell in our tests, it told rightly whether a magnet has a net moment or is an antiferromagnet in 4 of 7, gave moments to 7 of 18 that have no magnetic order, and made weak magnets' moments several times too large. Its competing phases and elements may have used any of our builds. Put on one zero, their energies agreed within 0.13 meV per atom in nine of ten, but about one magnetic run in fifty ended in another state."}, "notes": ["The moments are spins alone, and a site's is that within a sphere whose radius is about 0.4 of its atom's shortest bond.", "A label such as Ti2 counts that element's sites, in the structure's order.", "The values with spin–orbit coupling rest on a further run, with no atom moved and the spins started along c. All the others leave it out."], "caution": "Some of these results are doubtful; see the notes after them.", "values": {"magnetic_order": "antiferromagnetic", "kind_of_order_is_decided_in_this_method": false, "net_moment_μB_per_formula_unit": 0.0, "site_moments_μB": {"Ti2": [0.15, -0.15]}, "with_spin_orbit": {"sizes_of_spin_moments_μB": {"Ti": {"from": 0.0, "to": 0.17}}, "net_spin_moment_μB_per_formula_unit": 0.0}, "without_it_on_the_same_k_points": {"sizes_of_spin_moments_μB": {"Ti": {"from": 0.08, "to": 0.19}}, "net_spin_moment_μB_per_formula_unit": 0.51}, "list_of_orders": [{"order": "the ground state's order (spins opposed in all of the Ti2–Ti2 pairs at 3.55 Å)", "energy_meV_per_magnetic_atom": -1.1}, {"order": "no moments", "energy_meV_per_magnetic_atom": 0}]}, "structure": {"cell": {"a": 7.331, "c": 3.552}, "sites": [["Ti", "3f", 0.4041, 0, 0], ["Ti", "3g", 0.7434, 0, 0.5], ["Ag", "1a", 0, 0, 0], ["Sb", "2d", "1/3", "2/3", 0.5]], "relaxed_in": "r²SCAN", "starting_structure": "a guess, made by putting other elements into a known structure and scaling its cell"}, "ground_state": {"method": "r²SCAN", "program": "dft", "energy_above_hull_meV_per_atom": 118}, "notes_on_the_results": {"notes": ["By their coarse meshes of k-points, the list's energies can be several meV off.", "The magnetic order is undecided, since the lowest states are too close to rank with confidence. The values are for one of them. Spins are parallel out to 3.26 Å, and opposed in all of the Ti2–Ti2 pairs at 3.55 Å and in none at 4.79 Å. The spins form alternating (001) layers, 3.6 Å apart. DFT often gives a metal weak moments that the real one lacks, so this one's may not be real.", "This is the lowest state found from 13 collinear starts. The list's distances and energies, per magnetic atom, are from rougher runs with fewer k-points, on the structure relaxed from parallel spins. With the full k-points, and relaxed only where that promised a gain, this state lies 1.1 meV per magnetic atom below the state without moments. Relaxing this order promised next to no gain, so its structure is the one to which the parallel start relaxed. The atoms that count as magnetic here are half of the Ti.", "Its states at the Fermi level have no value with spin–orbit coupling, since the ground state and the further runs with it and without it don't all have the same net moment, which may or may not be the coupling's doing."]}}